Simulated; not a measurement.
{"formula": "GaAl4P5", "space_group": "Imm2", "property": "lattice thermal conductivity", "of": {"temperature_K": 300}, "method": {"name": "the phonons' Boltzmann equation with three-phonon, four-phonon and isotope scattering, and wave-like tunnelling between branches, on forces from r²SCAN", "program": "The DFT code, phono3py 4.13 and FourPhonon 1.3, with our own scripts for the force constants", "known_error": "In our test of r²SCAN near 300 K on 44 crystals that are bonded in three dimensions, it lay typically 13% above single crystals' measured values and 50% above polycrystals', and one in ten was off by a factor of 2."}, "notes": ["Ga and Al are ordered here on sites with like surroundings, over which a real sample may mix them at random. The conductivity is the ordered model's. Scattering by disorder is left out, so the disordered alloy's may be several times lower, above all where it mixes unlike masses.", "The conductivity is a mean over directions, for the perfect lattice as it is at 0 K, whether or not that survives to this temperature.", "The force constants were fitted to the forces in 142 randomly displaced supercells, with Born charges found by perturbation theory with r²SCAN.", "The strongest bonds set the cubic forces' share, which says little of a loosely held atom.", "The carriers' medians are weighted by the heat that each mode carries, and that of the free path needn't be the product of the other two. These medians follow whichever modes still carry the heat, so more scattering can raise them.", "Branches are counted from the lowest at each wavevector.", "The phonons' mesh has 990 wavevectors, and a listed mode's share of the heat is that of all its equivalent wavevectors together. The modes nearest Γ also stand for the longer waves that the mesh misses, so their shares, and those of the lowest frequencies, depend on the mesh.", "Tunnelling between branches is in the conductivity, and is left out of the shares of the heat and of the medians.", "The grains' walls are taken to scatter every phonon. The values by axis within one grain have the bulk crystal's tunnelling.", "An element's sites are numbered in the order in which the structure lists them.", "Wavevectors q are in the reciprocal axes of the conventional cell. After ≡ comes the shortest equivalent one.", "The remaining notes are on the crystal's structure and ground state.", "The gap in r²SCAN is typically 20 to 30% too narrow, by our tests."], "values": {"conductivity_W_per_m_K": 44, "conductivity_by_axis_W_per_m_K": {"a": 56, "b": 33, "c": 43}, "isotopically_pure_conductivity_W_per_m_K": 45, "conductivity_in_100_nm_grains_W_per_m_K": 15, "conductivity_by_axis_within_one_100_nm_grain_W_per_m_K": {"a": 23, "b": 9.8, "c": 14}, "frequency_below_which_heat_is_carried_in_100_nm_grains_cm-1": {"50%": 129, "90%": 234}, "percent_of_heat_by_the_lowest_three_branches_in_100_nm_grains": 39, "lattice_thermal_diffusivity_mm2_per_s": 26, "isochoric_heat_capacity_MJ_per_m3_K": 1.68, "heat_carriers": {"median_free_path_nm": 320, "median_speed_km_per_s": 3.8, "median_lifetime_ps": 80, "percent_of_heat_capacity_that_carries_half_the_heat": 1.0}, "frequency_below_which_heat_is_carried_cm-1": {"50%": 74, "90%": 183}, "percent_of_heat_by_frequency_cm-1": {"0 to 25": 3, "25 to 50": 25, "50 to 75": 25, "75 to 100": 15, "100 to 125": 7, "125 to 150": 7, "150 to 175": 6, "175 to 200": 4, "200 to 225": 2, "over 225": 5}, "percent_of_heat_by_branch": {"1": 30, "2": 22, "3": 18, "4": 5, "5": 3, "6": 3, "7 to 30": 19}, "modes_that_carry_the_most_heat": [{"branch": 1, "at": "q = (1/15, 1/3, 1/11)", "equivalent_wavevectors": 8, "frequency_cm-1": 36, "speed_km_per_s": 3.9, "lifetime_ps": 300, "percent_of_heat": 2.5}, {"branch": 3, "at": "q = (0, 0, 1/11)", "equivalent_wavevectors": 2, "frequency_cm-1": 40, "speed_km_per_s": 7.1, "lifetime_ps": 260, "percent_of_heat": 2.2}, {"branch": 3, "at": "q = (1/15, 1/3, 0)", "equivalent_wavevectors": 4, "frequency_cm-1": 57, "speed_km_per_s": 6.8, "lifetime_ps": 160, "percent_of_heat": 2.2}, {"branch": 3, "at": "q = (1/15, 0, 0)", "equivalent_wavevectors": 2, "frequency_cm-1": 44, "speed_km_per_s": 7.5, "lifetime_ps": 200, "percent_of_heat": 2.0}, {"branch": 3, "at": "q = (1/15, 1/3, 1/11)", "equivalent_wavevectors": 8, "frequency_cm-1": 74, "speed_km_per_s": 6.6, "lifetime_ps": 85, "percent_of_heat": 2.0}, {"branch": 3, "at": "q = (0, 1/3, 0)", "equivalent_wavevectors": 2, "frequency_cm-1": 45, "speed_km_per_s": 7.6, "lifetime_ps": 180, "percent_of_heat": 1.8}, {"branch": 1, "at": "q = (0, 0, 1/11)", "equivalent_wavevectors": 2, "frequency_cm-1": 27, "speed_km_per_s": 4.8, "lifetime_ps": 390, "percent_of_heat": 1.5}, {"branch": 1, "at": "q = (1/15, 0, 0)", "equivalent_wavevectors": 2, "frequency_cm-1": 20, "speed_km_per_s": 3.5, "lifetime_ps": 660, "percent_of_heat": 1.4}], "heat_capacity_weighted_anharmonic_linewidth_percent_of_frequency": 0.35, "cubic_forces_at_classical_thermal_displacements_percent_of_harmonic": 16, "four_phonon_percent_of_heat_carrying_phonons_scattering": 6, "tunnelling_percent_of_conductivity": 1}, "structure": {"cell": {"a": 3.873, "b": 19.354, "c": 5.471}, "sites": [["Ga", "2a", 0, 0, 0], ["Al", "4d", 0, 0.1998, 0.0002], ["Al", "4d", 0, 0.4002, 0], ["P", "2b", 0, 0.5, 0.7497], ["P", "4d", 0, 0.0999, 0.7497], ["P", "4d", 0, 0.3, 0.7502]], "relaxed_in": "r²SCAN", "starting_structure": "a guess, made by putting other elements into another crystal's structure, and relaxing or resizing it with learned potentials"}, "ground_state": {"method": "r²SCAN", "program": "dft", "energy_above_hull_meV_per_atom": 2, "magnetic_order": "none"}, "notes_on_the_results": {"notes": ["The conductivity would be 7% higher without four-phonon scattering, and 2% lower in the relaxation-time approximation.", "Our own correction for the longest sound waves, which phono3py's mesh samples poorly, gives 12% of the conductivity.", "By the fitted force constants, the lowest optical mode at Γ is 97 cm⁻¹, moving the atoms mostly along a, with 44% of its kinetic energy on Ga, 36% on P (22% on P3 and 13% on P1) and 20% on Al (20% on Al1); and the lowest mode of the waves that double the cell, at the zone-boundary point q = (0, 0, 1) ≡ (0, 1, 0), is 55 cm⁻¹, moving the atoms mostly along a, with 44% of its kinetic energy on Ga, 38% on P (18% on P2 and 17% on P1) and 18% on Al (16% on Al2).", "A separate calculation of its harmonic spectrum, by frozen waves, found no imaginary mode at its own wavevectors."]}, "run_times": {"this_property": ["Drawing of randomly displaced supercells: 2 s on 4 vCPUs (AMD EPYC).", "r²SCAN single point, 98 runs: from 6 s (40 atoms, 10 k-points) to 15 s (50 atoms, 18 k-points) on 16 vCPUs (AMD EPYC), summing to 15 min.", "r²SCAN single point, 48 runs: from 12 s (30 atoms, 12 k-points) to 20 s (50 atoms, 5 k-points) on 4 vCPUs (AMD EPYC), summing to 12 min.", "r²SCAN DFPT permittivity and Born charges with their ground state (10 atoms, 80 k-points, further k-points of its own for the field's response): 26 s on 16 vCPUs (AMD EPYC).", "phono3py and FourPhonon, phonon Boltzmann transport with three-phonon scattering and randomly sampled four-phonon processes, after a fit of force constants to given forces (10 atoms, 990 three-phonon q-points): 5.3 min on 16 vCPUs (AMD EPYC).", "Together these used 6.3 vCPU-hours."]}}